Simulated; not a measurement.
{"material": "Fm-3m La(111) on I4₁/amd ThSiO₄(100)", "family": "metals on semiconductors and insulators", "design": {"substrate": "ThSiO4", "film": "La Fm-3m", "fit": 1}, "method": "One abrupt interface between two stoichiometric slabs in vacuum, at 0 K, with the film strained to the substrate. Indices are on the axes of each space group's standard setting. Each crystal was relaxed beforehand in r²SCAN+rVV10 in VASP. The learned potential PET-MAD ranked its faces and endings, and with D3 chose the arrangement, and but for magnetic metals and some other magnets set the film's thinning and inner displacements and each slab's far face, which DFT holds as they are. r²SCAN+rVV10 in our DFT code (PAW, 480 eV, dipole correction) relaxed up to 6 Å on each side of the interface, and the same atoms of each slab alone, for up to three pairs of endings. The values are those of the pair with the highest work of separation less the cost of its two cuts, which is the potential's less what the bare slabs gain in DFT. Band edges are those of the unstrained bulk crystals in HSE06, plus any spin–orbit shift from r²SCAN in VASP, lined up by the atoms' potentials in each slab's middle, and followed to the interface along any field there.", "check_against_measurements": {"summary": "The barriers were compared with published measurements on 249 pairs, whatever face was measured and with a pair's two barriers related by its measured gap, and were 0.45 eV off for electrons and 0.53 for holes (root mean square), with the largest misses on wide gaps. Their differences between two substrates under one metal beat predicting none, though for electrons only narrowly without the gaps of over 5 eV, but those between two metals on one substrate didn't: they were 0.44 eV off against 0.38, though 70% of those measured at 0.2 eV or more had the right sign. The works were compared with those of 62 pairs, mostly from liquid drops on ceramics or glass and then raised by 28% (the median by which the solid metals' calculated surface energies exceed their liquids' measured surface tensions), and were 0.76 J/m² too high on average, most of all on nitrides, SiC and diamond, and their differences were worse than predicting none (1.04 against 0.54 J/m²). The dipole is unchecked. Where two metals' barriers were calculated to differ by 0.65 eV or more, the measured difference was typically a third of that, so a ranking of metals is the calculation's, and may not hold in real contacts. The 25 electron barriers that were calculated at 0.6 eV or less, with 1.5 eV or more for holes, were 0.5 eV too low on average. About a fifth of the library was added after this comparison: most of its magnets, ordered alloys and semimetals, every crystal of over 24 atoms, and those with Pr, Nd or a noble gas. Eleven electron barriers with those metals, seven of them Cr's, were then 0.77 eV off, or 0.43 without Cr on BN, which was 2.2 eV too low. Three more were stopped unfinished.", "properties": {"electron barrier": {"bar": "missed, with an error in a change of substrate of 0.63 eV, against a bar of 0.40 and 1.31 for predicting no change", "least_change_taken_as_resolved": "0.65 eV"}, "hole barrier": {"bar": "missed, with an error in a change of substrate of 0.80 eV, against a bar of 0.40 and 1.71 for predicting no change", "least_change_taken_as_resolved": "0.8 eV"}}, "failed": {"a barrier's change between two metals on one substrate": "an error of 0.44 eV, against a bar of 0.40 and 0.38 for predicting no change", "work of separation": "an error in a change of 1.04 J/m², against a bar of 0.45 and 0.54 for predicting no change"}}, "known_limit": "Against measurements of liquid metals on crystals with a gap, this method's works of separation did worse than predicting no change. They are those of ideal, clean faces, and can be many times the measured ones, above all on diamond, SiC and nitrides. Our DFT code often warns that a k-mesh, which is shifted off Γ, lacks the crystal's symmetry. For 107 bulk crystals with that warning, the HSE06 gaps were within 0.1 eV of VASP's. Its effect on the slabs is untested.", "warnings": ["Nothing tests how far the two crystals would react in time, or whether this interface could be grown. Other faces, endings or oxygen contents can give very different values."], "caution": "Some of these results are doubtful; see the notes after them.", "substrate": {"formula": "ThSiO4", "space_group": "I4_1/amd", "lattice_lengths_A": [7.125, 7.125, 6.331], "face": "(100)", "cells_in_the_ending": 1, "outer_planes_before_relaxing": "O₂, Th₂Si₂O₄ at 1.3 Å, O₂ at 2.5 Å", "on_the_relaxed_bare_face": "each element's outermost atom lies at a depth of 0.0 Å for O, 1.1 Å for Si and 1.2 Å for Th", "hse06_gap_eV": 6.8, "r2scan_rvv10_gap_without_spin_orbit_coupling_eV": 5.6, "spin_orbit_coupling_included": true, "bare_ionisation_energy_eV": 8.25, "bare_electron_affinity_eV": 1.45}, "film": {"formula": "La", "space_group": "Fm-3m", "lattice_lengths_A": [5.255, 5.255, 5.255], "face": "(111)", "cells_in_the_ending": 1, "outer_planes_before_relaxing": "La, La at 3.0 Å", "note": "The lattice lengths are the unstrained crystal's, and the bare levels the strained film's.", "bare_work_function_eV": 3.42}, "fit": "4 cells of La(111) on 1 of ThSiO₄(100), with [1-21] along [001], in 45.1 Å² and 88 atoms; the film is strained by −1.6% and −4.1% in the plane and +3.8% along its normal", "values": {"electron_barrier_eV": 1.38, "hole_barrier_eV": 5.42, "work_of_separation_J_per_m2": 1.46, "shortest_distance_across_A": 2.68, "interface_dipole_eV": 0.59}, "standard_errors": {}, "definitions": {"electron_barrier_eV": "The substrate's conduction edge less the Fermi level.", "hole_barrier_eV": "The Fermi level less the substrate's valence edge.", "work_of_separation_J_per_m2": "The energy to part the interface into two relaxed slabs, with the film still strained.", "shortest_distance_across_A": "The shortest distance between an atom of the substrate and one of the film.", "interface_dipole_eV": "How far joining raises the film's levels against the substrate's, from where a common vacuum level puts them."}, "search": ["the learned potential PET-MAD, with D3's dispersion, relaxed 32 placings, and has a work of separation of 1.62 J/m² for this one", "ThSiO₄ ends, before relaxing and in one cell of its face, in O₂, Th₂Si₂O₄ at 1.3 Å, O₂ at 2.5 Å"], "other_endings": [], "bonding": "shortest distance across 2.68 Å (La–O, the film's atom first); contacts within 1.17 times their covalent radii and 0.7 Å of both atoms' shortest: La–O 17.7 per nm² at 2.68–3.09 Å, La–Th 2.2 per nm² at 3.65 Å", "structure": {"cell_A": [[6.331, 0.0, 0.0], [0.0, 7.124, 0.0], [0.0, 0.0, 44.8]], "symbols": "O O Th Th Si Si O O O O O O O O Th Th Si Si O O O O O O O O Th Th Si Si O O O O O O O O Th Th Si Si O O O O O O O O Th Th Si Si O O O O O O O O Th Th Si Si O O O O O O La La La La La La La La La La La La La La La La", "substrate_atoms": 72, "positions_from_the_learned_potential_A": [[5.18, 3.56, 6.94], [5.89, 7.12, 6.93], [1.46, 7.12, 8.13], [3.28, 3.56, 8.13], [0.01, 3.56, 8.05], [4.73, 7.12, 8.05], [1.1, 2.32, 8.03], [3.65, 1.24, 8.04], [1.1, 4.8, 8.03], [3.65, 5.88, 8.03], [5.72, 7.12, 9.4], [5.36, 3.56, 9.41], [2.09, 7.12, 10.39], [2.65, 3.56, 10.39], [4.77, 3.56, 11.66], [6.31, 7.12, 11.66], [3.15, 7.12, 11.64], [1.59, 3.56, 11.64], [4.2, 5.86, 11.66], [0.55, 4.82, 11.66], [4.19, 1.26, 11.66], [0.55, 2.3, 11.66], [2.63, 3.56, 12.91], [2.12, 0.0, 12.91], [5.29, 3.56, 13.95], [5.79, 0.0, 13.95], [1.58, 0.0, 15.21], [3.17, 3.56, 15.21], [0.0, 3.56, 15.21], [4.75, 0.0, 15.21], [1.04, 2.3, 15.21], [3.7, 1.26, 15.21], [1.04, 4.82, 15.21], [3.7, 5.86, 15.21], [5.79, 0.0, 16.47], [5.29, 3.56, 16.47], [2.12, 0.0, 17.51], [2.63, 3.56, 17.51], [4.75, 3.56, 18.77], [0.0, 0.0, 18.77], [3.17, 0.0, 18.77], [1.58, 3.56, 18.77], [4.21, 5.86, 18.77], [0.54, 4.82, 18.77], [4.21, 1.26, 18.77], [0.54, 2.3, 18.77], [2.63, 3.56, 20.03], [2.12, 0.0, 20.03], [5.29, 3.56, 21.07], [5.79, 0.0, 21.07], [1.6, 7.12, 22.3], [3.17, 3.56, 22.26], [0.03, 3.56, 22.29], [4.76, 7.12, 22.34], [1.06, 2.3, 22.31], [3.71, 1.25, 22.35], [1.06, 4.82, 22.31], [3.71, 5.86, 22.35], [5.78, 0.01, 23.63], [5.32, 3.56, 23.56], [2.14, 7.12, 24.68], [2.65, 3.55, 24.62], [4.77, 3.54, 25.73], [0.01, 7.11, 25.9], [3.15, 7.1, 25.93], [1.59, 3.55, 25.86], [4.21, 5.84, 26.01], [0.54, 4.81, 25.83], [4.19, 1.25, 26.04], [0.54, 2.3, 25.88], [2.56, 3.55, 27.18], [2.18, 7.07, 27.26], [6.16, 6.5, 37.87], [0.89, 1.16, 34.94], [2.45, 5.99, 31.81], [0.67, 7.07, 29.53], [6.16, 2.94, 37.87], [0.89, 4.72, 34.94], [2.47, 2.47, 31.59], [0.52, 3.41, 29.11], [3.0, 1.16, 37.87], [4.06, 2.94, 34.94], [5.52, 0.72, 32.0], [3.73, 1.68, 28.71], [3.0, 4.72, 37.87], [4.06, 6.5, 34.94], [5.62, 4.23, 31.78], [3.79, 5.34, 28.68]], "relaxed_positions_A": [[5.18, 3.56, 6.94], [5.89, 7.12, 6.93], [1.46, 7.12, 8.13], [3.28, 3.56, 8.13], [0.01, 3.56, 8.05], [4.73, 7.12, 8.05], [1.1, 2.32, 8.03], [3.65, 1.24, 8.04], [1.1, 4.8, 8.03], [3.65, 5.88, 8.03], [5.72, 7.12, 9.4], [5.36, 3.56, 9.41], [2.09, 7.12, 10.39], [2.65, 3.56, 10.39], [4.77, 3.56, 11.66], [6.31, 7.12, 11.66], [3.15, 7.12, 11.64], [1.59, 3.56, 11.64], [4.2, 5.86, 11.66], [0.55, 4.82, 11.66], [4.19, 1.26, 11.66], [0.55, 2.3, 11.66], [2.63, 3.56, 12.91], [2.12, 0.0, 12.91], [5.29, 3.56, 13.95], [5.79, 0.0, 13.95], [1.58, 0.0, 15.21], [3.17, 3.56, 15.21], [0.0, 3.56, 15.21], [4.75, 0.0, 15.21], [1.04, 2.3, 15.21], [3.7, 1.26, 15.21], [1.04, 4.82, 15.21], [3.7, 5.86, 15.21], [5.79, 0.0, 16.47], [5.29, 3.56, 16.47], [2.12, 0.0, 17.51], [2.63, 3.56, 17.51], [4.75, 3.56, 18.77], [0.0, 0.0, 18.77], [3.17, 0.0, 18.77], [1.58, 3.56, 18.77], [4.21, 5.86, 18.77], [0.54, 4.82, 18.77], [4.21, 1.26, 18.77], [0.54, 2.3, 18.77], [2.63, 3.56, 20.03], [2.12, 0.0, 20.03], [5.29, 3.56, 21.07], [5.79, 0.0, 21.07], [1.58, 7.12, 22.35], [3.18, 3.56, 22.31], [0.02, 3.56, 22.31], [4.76, 7.12, 22.35], [1.06, 2.3, 22.32], [3.71, 1.26, 22.35], [1.06, 4.82, 22.32], [3.71, 5.87, 22.35], [5.8, -0.0, 23.62], [5.3, 3.56, 23.56], [2.13, 7.12, 24.67], [2.68, 3.56, 24.62], [4.78, 3.56, 25.82], [0.04, 7.12, 25.99], [3.18, 7.12, 25.91], [1.6, 3.56, 25.85], [4.21, 5.85, 25.94], [0.55, 4.82, 25.78], [4.21, 1.26, 25.94], [0.56, 2.3, 25.78], [2.54, 3.56, 27.17], [2.21, 7.11, 27.23], [6.7, 7.12, 38.27], [1.42, 1.78, 35.34], [2.63, 7.07, 32.12], [0.47, 7.13, 29.61], [6.7, 3.56, 38.27], [1.42, 5.35, 35.34], [2.64, 3.5, 32.09], [0.42, 3.54, 29.41], [3.53, 1.78, 38.27], [4.59, 3.56, 35.34], [5.47, 1.76, 32.28], [3.6, 1.74, 28.85], [3.53, 5.34, 38.27], [4.59, 7.13, 35.34], [5.48, 5.31, 32.28], [3.61, 5.36, 28.84]], "largest_force_eV_per_A": 0.077}, "notes_on_the_results": {"warnings": ["Alone, the slab of La has rearranged, moving an atom of La by 2.1 Å. Its bare levels are that slab's, and the work is measured against it."]}, "run_times": ["structure search with the learned potential PET-MAD and D3 (88 atoms): 236 s on 16 vCPUs (AMD EPYC).", "r²SCAN+rVV10 potentials and edges of a bulk crystal in our DFT code (12 atoms): 6 s on 16 vCPUs (AMD EPYC).", "HSE06 band edges of a bulk crystal in our DFT code (12 atoms): 11 s on 16 vCPUs (AMD EPYC).", "r²SCAN+rVV10 relaxation of a slab in our DFT code, 3 runs (72 to 88 atoms): 93 to 1,210 s each on 16 vCPUs (Intel Xeon).", "r²SCAN+rVV10 single point of a slab in our DFT code, 2 runs (72 to 88 atoms): 87 to 292 s each on 16 vCPUs (Intel Xeon).", "r²SCAN+rVV10 relaxation of a slab in our DFT code (16 atoms): 354 s on 16 vCPUs (Intel Xeon).", "r²SCAN+rVV10 single point of a slab in our DFT code (16 atoms): 147 s on 16 vCPUs (Intel Xeon)."]}